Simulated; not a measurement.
{"material": "amorphous Si₅₈Y₄₂ oxide", "family": "silicate, aluminate and oxynitride glasses", "design": {"Al": 0, "Mg": 0, "Sr": 0, "La": 0, "Y": 42, "Sc": 0, "Ta": 0, "Ti": 0, "nitrogen": 0}, "nominal_atomic_percent": {"Si": 20.79, "Y": 15.05, "O": 64.16}, "method": "One small cell of this glass, which a learned potential quenched from the melt. r²SCAN in the DFT code relaxed the atoms without spin, in a cell whose volume the potential had set, and HSE06 was run on the result. A gap lies between a cell's highest filled and lowest empty levels at Γ, so tail and defect states count. The formation energy is from the elements' crystals and O₂ and N₂ molecules, with no correction. The quench is many orders of magnitude faster than any real melt's, and the glass has no hydrogen or pores, so a deposited film may be denser or lighter. This composition may crystallise or unmix when it is really melted.", "check_against_measurements": "None of these values has been checked against measurements.", "atoms_in_the_cell": {"O": 52, "Si": 17, "Y": 12}, "shows_crystalline_order": false, "formation_energy_ev_per_atom": -3.285, "r2scan_gap_ev": 4.556, "hse06_gap_ev": 5.665, "relaxation": {"converged": true, "steps": 7, "energy_change_ev": -0.104, "largest_force_left_ev_per_angstrom": 0.062}, "structure_from_the_learned_potential": {"cubic_cell_side_angstrom": 10.395, "positions_angstrom": {"O": [[7.299, 0.166, 2.07], [5.003, 9.012, 6.186], [2.114, 3.138, 6.05], [3.395, 7.368, 10.325], [8.68, 0.024, 5.663], [6.29, 6.902, 4.289], [3.09, 7.109, 7.38], [10.346, 0.456, 9.386], [6.251, 0.94, 7.46], [4.302, 5.355, 5.187], [6.156, 2.912, 9.449], [9.28, 7.921, 6.004], [8.084, 2.617, 3.469], [6.246, 6.245, 6.788], [5.242, 9.672, 9.273], [5.472, 10.285, 4.065], [8.369, 8.441, 0.697], [4.122, 2.517, 7.692], [1.49, 7.434, 3.409], [0.206, 6.963, 0.536], [5.357, 6.005, 9.526], [2.082, 2.227, 0.066], [0.556, 9.574, 4.514], [7.128, 8.805, 7.741], [7.714, 0.462, 9.483], [6.729, 4.245, 1.97], [1.822, 1.284, 7.723], [9.663, 7.592, 8.673], [9.877, 10.236, 2.014], [8.838, 5.431, 7.379], [3.579, 0.901, 5.684], [10.028, 3.16, 5.51], [4.975, 0.95, 1.57], [8.102, 8.482, 3.266], [9.022, 2.236, 0.391], [8.104, 6.054, 10.263], [0.961, 4.077, 1.381], [6.856, 4.445, 4.73], [3.077, 8.973, 4.513], [2.147, 9.887, 2.205], [0.725, 6.25, 6.903], [6.576, 3.388, 6.998], [2.094, 9.38, 9.192], [1.313, 4.61, 9.184], [8.708, 5.4, 3.071], [3.352, 4.662, 0.252], [1.265, 2.171, 3.617], [0.479, 9.574, 7.118], [1.296, 4.845, 4.298], [9.085, 2.387, 8.059], [4.831, 6.16, 1.8], [5.346, 8.764, 1.838]], "Si": [[1.738, 9.04, 3.507], [7.657, 4.174, 3.302], [1.13, 10.362, 8.384], [8.539, 9.434, 2.048], [9.161, 7.253, 10.249], [1.956, 3.837, 0.106], [9.629, 6.822, 7.191], [4.245, 6.004, 0.35], [9.045, 1.438, 9.382], [6.62, 10.106, 8.52], [2.956, 1.927, 6.766], [4.233, 9.925, 5.132], [5.727, 10.196, 2.422], [1.072, 3.292, 4.706], [9.983, 9.47, 5.779], [5.72, 2.421, 7.959], [5.862, 5.671, 5.282]], "Y": [[6.796, 6.789, 2.093], [1.67, 7.018, 8.999], [0.352, 5.802, 2.478], [7.101, 8.608, 5.398], [3.619, 9.609, 0.497], [4.984, 7.705, 8.046], [6.867, 2.263, 1.093], [2.531, 6.482, 5.347], [0.199, 3.931, 7.49], [0.634, 1.604, 1.656], [8.058, 2.232, 5.697], [7.021, 4.974, 8.588]]}}, "structure_relaxed_by_dft": {"cubic_cell_side_angstrom": 10.395, "positions_angstrom": {"O": [[7.292, 0.183, 2.063], [5.028, 9.02, 6.2], [2.143, 3.154, 6.053], [3.428, 7.364, 10.278], [8.684, 0.019, 5.636], [6.261, 6.905, 4.273], [3.089, 7.152, 7.353], [10.333, 0.511, 9.365], [6.271, 0.934, 7.448], [4.312, 5.338, 5.212], [6.138, 2.9, 9.425], [9.293, 7.909, 6.007], [8.127, 2.637, 3.497], [6.276, 6.276, 6.767], [5.252, 9.674, 9.283], [5.492, 10.255, 4.063], [8.348, 8.428, 0.712], [4.133, 2.502, 7.691], [1.518, 7.42, 3.396], [0.191, 6.962, 0.547], [5.354, 5.961, 9.502], [2.066, 2.235, 0.071], [0.566, 9.552, 4.504], [7.135, 8.805, 7.742], [7.699, 0.464, 9.492], [6.702, 4.205, 1.981], [1.825, 1.297, 7.706], [9.673, 7.568, 8.673], [9.885, 10.228, 1.975], [8.837, 5.42, 7.37], [3.589, 0.888, 5.676], [10.053, 3.142, 5.555], [4.947, 0.934, 1.581], [8.1, 8.495, 3.267], [8.988, 2.25, 0.401], [8.085, 6.063, 10.247], [0.958, 4.068, 1.398], [6.853, 4.449, 4.722], [3.095, 8.957, 4.52], [2.169, 9.869, 2.205], [0.736, 6.236, 6.939], [6.563, 3.39, 6.972], [2.063, 9.397, 9.201], [1.329, 4.635, 9.216], [8.662, 5.415, 3.04], [3.364, 4.651, 0.292], [1.263, 2.174, 3.638], [0.472, 9.604, 7.112], [1.264, 4.843, 4.326], [9.033, 2.436, 8.091], [4.849, 6.165, 1.782], [5.345, 8.765, 1.822]], "Si": [[1.762, 9.017, 3.504], [7.643, 4.17, 3.295], [1.116, 10.394, 8.383], [8.539, 9.453, 2.044], [9.157, 7.252, 10.255], [1.964, 3.841, 0.134], [9.636, 6.806, 7.193], [4.266, 5.993, 0.342], [9.01, 1.458, 9.394], [6.619, 10.104, 8.518], [2.969, 1.926, 6.748], [4.253, 9.907, 5.135], [5.727, 10.191, 2.415], [1.081, 3.287, 4.726], [9.984, 9.466, 5.768], [5.731, 2.411, 7.931], [5.866, 5.672, 5.275]], "Y": [[6.805, 6.814, 2.087], [1.669, 7.041, 8.985], [0.328, 5.791, 2.487], [7.093, 8.583, 5.398], [3.624, 9.613, 0.504], [4.977, 7.689, 8.068], [6.801, 2.266, 1.074], [2.548, 6.468, 5.336], [0.205, 3.926, 7.547], [0.623, 1.64, 1.667], [8.071, 2.245, 5.692], [7.029, 4.953, 8.584]]}}, "run_times": ["a learned potential's quench at 7 K/ps in LAMMPS, 4 melts to a run, 4 runs (399 atoms): 2,358 to 3,654 s each on 4 vCPUs (AMD EPYC).", "a learned potential's quench of 6 small cells in LAMMPS (81 atoms): 161 s on 4 vCPUs (Intel Xeon).", "r²SCAN relaxation, 6 runs (78 to 81 atoms): 40 to 55 s each on 16 vCPUs (AMD EPYC, Intel Xeon).", "r²SCAN single point, 6 runs (78 to 81 atoms): 6 to 11 s each on 16 vCPUs (AMD EPYC, Intel Xeon).", "HSE06 single point, 6 runs (78 to 81 atoms): 20 to 54 s each on 16 vCPUs (Intel Xeon)."]}